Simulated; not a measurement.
{"formula": "Tl2SeOF4", "space_group": "Cmcm", "property": "orbital make-up of the electronic states", "method": {"name": "r²SCAN+rVV10, with Löwdin's projections of the states", "program": "our DFT code", "known_error": "In our tests on 61 crystals, our DFT code and VASP agreed within 0.05 eV on a centre and 1 point on a share nine times in ten, but another choice of orbitals often changes a share by 10 to 60% of itself, and typically moves a centre by 0.1 eV, or by 0.3 for an early metal's d and 0.7 for a metal's p."}, "notes": ["Our DFT code projects the states on free atoms' orbitals, made orthogonal by Löwdin's method, and our own script averages over energy, so counts and shares are approximate.", "A shell's centre is the mean energy of the middle 80% of its filled states, over all its element's atoms, and its marks are the means around their 10% and 90% points. Its count includes its share of the bonds, so a formally empty shell has one too.", "What a shell has below the lowest energy that is counted, as in the 2s bands of N, O and F, is left out, so its count can be short.", "Energies are from the valence-band top, and states are counted down to −12 eV, or −17 for Tl 6s. A shell may have gaps between its marks, so its centre is a mean and needn't be a level. Weight in a distant band can pull a mark far out, and the centre too.", "The shares of the highest filled and the lowest empty state are means over any states that are degenerate with them. Those within 0.3 eV can differ, since a flatter band nearby can outweigh that state.", "The rest of the states lies in shells that aren't named, such as most elements' outer s, or in no orbital, as between the atoms.", "These states are calculated without spin–orbit coupling, which would split Se 4p and Tl 6p.", "The remaining notes are on the crystal's structure and ground state.", "The gap of a halide in r²SCAN+rVV10 is typically 25 to 35% too narrow, by our tests.", "With spin–orbit coupling a gap in r²SCAN+rVV10 is usually too narrow, so it needn't be nearer the real one than the gap without."], "structure": {"cell": {"a": 6.271, "b": 13.436, "c": 6.631}, "sites": [["Tl", "4c", 0, 0.0542, 0.25], ["Tl", "4c", 0, 0.7429, 0.25], ["Se", "4c", 0, 0.3833, 0.25], ["O", "4c", 0, 0.2629, 0.25], ["F", "16h", 0.2263, 0.3877, 0.0406]], "relaxed_in": "r²SCAN+rVV10", "starting_structure": "a guess, made by putting other elements into another crystal's structure, and relaxing or resizing it with learned potentials"}, "values": {"filled_shells": {"Tl 6s": {"electrons_per_atom": 1.9, "centre_eV": -2.1, "lower_mark_eV": -4.8, "upper_mark_eV": -0.5}, "Tl 6p": {"electrons_per_atom": 0.5, "centre_eV": -3.5, "lower_mark_eV": -5.6, "upper_mark_eV": -1.3}, "Se 4p": {"electrons_per_atom": 2.0, "centre_eV": -5.4, "lower_mark_eV": -7.5, "upper_mark_eV": -1.2}, "O 2p": {"electrons_per_atom": 4.8, "centre_eV": -2.39, "lower_mark_eV": -5.6, "upper_mark_eV": -0.8}, "F 2p": {"electrons_per_atom": 5.6, "centre_eV": -3.3, "lower_mark_eV": -5.8, "upper_mark_eV": -1.4}}, "shares_within_0.3_eV_of_the_valence_band_top_percent": {"F 2p": 41, "Tl 6s": 38, "Se 4p": 7, "O 2p": 6, "Tl 6p": 1, "the rest": 7}, "shares_within_0.3_eV_of_the_conduction_band_bottom_percent": {"Tl 6p": 44, "Se 4p": 32, "F 2p": 8, "O 2p": 6, "Tl 6s": 1, "the rest": 10}, "shares_of_the_highest_filled_state_percent": {"F 2p": 44, "Tl 6s": 36, "Se 4p": 10, "O 2p": 1, "Tl 6p": 1, "the rest": 8}, "shares_of_the_lowest_empty_state_percent": {"Tl 6p": 46, "Se 4p": 32, "F 2p": 7, "O 2p": 5, "the rest": 10}}, "ground_state": {"method": "r²SCAN+rVV10", "program": "our DFT code", "energy_above_hull_meV_per_atom": 0, "magnetic_order": "none"}, "run_times": {"this_property": ["Our DFT code, r²SCAN+rVV10 single point with density of states (16 atoms, 100 k-points, 900-point k-mesh for the density of states): 30 s on 16 vCPUs (Intel Xeon)."]}}